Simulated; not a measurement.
{"formula": "Zr2Ni2Zn3", "space_group": "C2/m", "property": "plasma frequency and Fermi velocity", "method": {"name": "r²SCAN", "program": "The DFT code and BoltzTraP2 26.3.1", "known_error": "In our tests on 28 metals, its plasma frequencies missed the measured ones by 13% in the median and were mostly too high, most of all in the magnets Fe and FeSn, at 1.7 and 2.6 times the measured."}, "notes": ["BoltzTraP2 interpolated the bands from 523 irreducible k-points. The sums over the Fermi surface are at 300 K, without spin–orbit coupling. The plasma frequency is Drude's, unscreened. All electrons are taken to have one mean free path λ, which isn't calculated. Correlations that make electrons heavier are left out."], "structure": {"cell": {"a": 8.91, "b": 4.073, "c": 6.289, "beta": 111.35}, "sites": [["Zr", "4i", 0.3565, 0, 0.2231], ["Ni", "4i", 0.3548, 0, 0.8037], ["Zn", "2a", 0, 0, 0], ["Zn", "4i", 0.1233, 0, 0.4388]], "relaxed_in": "r²SCAN", "starting_structure": "a guess, made by putting other elements into another crystal's structure, and relaxing or resizing it with learned potentials"}, "values": {"plasma_frequency_eV": 3.69, "rms_fermi_velocity_1e5_m_per_s": 3.72, "resistivity_times_mean_free_path_1e-16_ohm_m2": 15.0, "lowest_plasma_frequency_eV": 2.91, "highest_plasma_frequency_eV": 4.6, "resistivity_times_mean_free_path_along_best_axis_1e-16_ohm_m2": 10.7, "resistivity_times_mean_free_path_along_worst_axis_1e-16_ohm_m2": 22.6}, "ground_state": {"method": "r²SCAN", "program": "dft", "energy_above_hull_meV_per_atom": 0, "magnetic_order": "none"}, "notes_on_the_results": {"notes": ["The plasma frequency is 4.60 eV along b, 3.35 at 6° from c and 2.91 at 6° from the normal to the bc plane, with a root mean square of 3.69. On their own k-mesh, these sums have 0.57 states per eV and atom at the Fermi level.", "The resistivity times λ is 10.7 × 10⁻¹⁶ Ω m² along b, 16.0 along c and 22.6 normal to the bc plane, with a harmonic mean of 15.0."]}, "run_times": {"this_property": ["r²SCAN single point with band energies, 3 runs (7 atoms, 480 k-points): from 12 s (bands at 218 k-points) to 14 s (bands at 320 k-points) on 16 vCPUs, summing to 38 s.", "BoltzTraP2, band interpolation and Boltzmann transport, 2 runs (7 atoms, 5 bands): 3 s (218 irreducible k-points) and 4 s (523 irreducible k-points) on 4 vCPUs (Intel Xeon).", "Together these used 11 vCPU-minutes."]}}